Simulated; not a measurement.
{"film": "amorphous In–Zn oxide (In:Zn = 1:2)", "defect": "an added N₂ molecule", "series": "N₂ molecules in amorphous In–Zn oxide (In:Zn = 1:2), from site to site", "method": "Plane-wave PAW DFT in our DFT code, at the one k-point (¼, ¼, ¼) and at the film's own fixed lattice. r²SCAN found the structures, with the middle of a smooth cutoff at 330 eV in the searches and then at 540 eV. HSE06, DD-PBE0 and HISS are single points at those structures, at 510 eV. DD-PBE0 has 1/ε∞ = 0.249 of exact exchange, by the film's calculated ε∞, and HISS is a double range-separated hybrid. An even number of electrons was relaxed without spin, and then tested for a lower magnetic state in r²SCAN, but not in the hybrids. \"HSE06, relaxed\" is no single point, but has each structure converged again in HSE06. At each charge DFT relaxed starting structures about the site. Where a first round of those gave a form of the wanted sort, with an even number of electrons, a learned potential proposed more. The lowest form of that sort was taken, which needn't be the lowest in the cell. Where hops were searched, it then settled, step by step, into any lower minimum that it reaches with its charge kept, either over less than 0.2 eV or, if that minimum is no hop away, by a way no higher than its lowest hop. The film wasn't annealed about it. Only whole, neutral N₂ was searched. The first starts lay within about 3.5 Å of the chosen O, and were followed wherever they relaxed to. No dispersion correction was added, which would lower a molecule's energy in the film. Its turning and rattling are treated as harmonic vibrations, which is crude in a wide void. A hop moves the defect by over 1.5 Å, or changes which anions are bonded to each other. It keeps its charge all the way, and in r²SCAN has a barrier back of at least 0.15 eV. Ways on which the charge leaves for a band weren't aimed at, and don't count. A hop may only cross the void that it's in, and leaving that can take several times as much, so the lowest doesn't show how mobile it is. It starts beside its cell's widest void, so the barriers to leaving that are probably higher than those between narrower places. A hop's barrier is r²SCAN's highest saddle over the start, with no zero-point energy or correction for images. Where it has several, those within 0.1 eV of that one were tested too, and some lower ones, as where its prefactor is large. Its rate adds the waiting time over any of them that lengthens the wait by a quarter or more in some method. An untested one may still be the slowest. A rate is along that one way, and counts no time in any minimum but the start. A hop's end may fall further. A single hop may be undone, so these aren't the activation energies of diffusion. Climbing-image nudged elastic bands (NEBs) ran towards the likeliest neighbouring minima. A saddle was sought at each hump, and any that converged was relaxed down both sides, until saddles, or NEBs with no hump, joined the two ends, or a few rounds had run. The lowest hops found are given, with each sort of end in turn. Rates are from harmonic transition-state theory with quantum modes and no thermal expansion, times Skodje and Truhlar's tunnelling factor for a parabolic barrier. A prefactor is one saddle's rate divided by exp(−barrier/kT), so it includes the zero-point energy, which the barrier leaves out. Every method's rate has r²SCAN's prefactor, in which any other mode within 15 cm⁻¹ of zero counts as 15. The modes are the whole cell's, at the lower cutoff. Structures and charges are r²SCAN's. A way that was still unjoined after a few rounds of NEBs was dropped, unless those put it under every joined hop, in which case more were run. In, Ga and Zn count as bonded to O, F or N within 2.65, 2.35 and 2.5 Å, and to Cl within 0.35 more. Two anions are bonded within 2.1 Å, or 2.3 with Cl. A metal's count of O leaves out an added O₂. Its bond to O is broken or made if it passes that length by 0.15 Å on both sides.", "film's_making": "The film is modelled by 7 cubic, periodic and stoichiometric cells of 156 atoms, with no surface and no hydrogen of their own. A learned potential cooled each from a melt, at 10 K/ps from 1,900 to 700 K, at no pressure. 1 more of this film's cells was dropped for beginning to crystallise. r²SCAN relaxed the cells to zero pressure, though a cube keeps a shear stress of about 1 GPa, and aged them: it put a vacancy (neutral, and +2) or a proton at each O, or a hydride beside each metal atom, relaxed, undid that and relaxed again, and kept any form that was over 0.04 eV lower with no O–O or metal–metal bond. A wider search can still find lower ones. A sputtered or ALD film isn't made so, and its structure may differ.", "known_errors": "At 14 sites of seven such defects in two compositions, r²SCAN's search was repeated with about twice the starts and paths. Two, of F and Cl in an O's place, found lower starts and hadn't ended. Of the others' 14 lowest barriers, eight stayed within 0.05 eV, and six fell, by 3 to 23%, so a lower hop is often missed. Converged again in cells four times as large, in r²SCAN at the lower cutoff, 13 barriers moved by 0.06 eV (root mean square; 4% of their mean), and one of them by about 20%. Another, which moves 26 atoms, didn't converge there. At the same structures, 94 r²SCAN barriers, none of them O₂'s, differed in VASP by 0.05 eV (root mean square; 4% of their mean), and the oxide ion's by 9%. Against the RPA at the same structures, 131 barriers of F, Cl, N₂ and the oxide ion differed by 8% in r²SCAN, 4% in HSE06, 5% in DD-PBE0 and 14% in HISS (root mean squares, over their mean of 1.3 eV). These defects' prefactors weren't tested, and nor was the harmonic approximation.", "lab_check": "We know of no measured barrier or rate that is surely this defect's, so these values are unchecked.", "cell": {"atoms": "In24 Zn48 O84", "side_Å": 12.61, "film's_density_g/cm³": 6.17}, "site": "cell 6, site 150, an O that was chosen beside its cell's widest void", "charges": [{"charge": "0", "start": {"it_is": "an N₂ molecule", "bonds": ["N–N at 1.096 Å"], "its_anions": [{"atom": "N", "its_metals_(and_how_many_O_each_has)": "none", "Bader_charge_e": -0.08}, {"atom": "N", "its_metals_(and_how_many_O_each_has)": "none", "Bader_charge_e": -0.02}]}, "search": "12 relaxations at neighbouring places, 6 NEBs and 6 saddles, some of which may be the same", "hops": [{"hop": "N₂ moves to another place", "its_move_Å": 3.59, "saddles_on_the_way": 1, "film's_change": {"furthest_move": "N by 3.59 Å", "move_over_0.5_Å": "2 N, 2 Zn and 2 O", "bonds_broken": "1 Zn–O", "bonds_made": "1 In–O and 2 Zn–O"}, "saddle": {"its_unstable_mode_moves_most": "N", "bonds": ["N–N at 1.097 Å"], "its_anions": [{"atom": "N", "its_metals_(and_how_many_O_each_has)": "none", "Bader_charge_e": 0.0}, {"atom": "N", "its_metals_(and_how_many_O_each_has)": "In at 2.57 Å (5 O)", "Bader_charge_e": -0.09}], "atoms_within_3.5_Å_of_the_moving_N_xyz": "N 0.00 0.00 0.00; N 0.52 0.57 -0.78; O 2.25 -0.33 1.09; Zn 1.52 -2.02 0.36; O -1.44 -1.10 -1.93; O -0.08 2.33 1.73; Zn 1.66 1.52 1.96; In -1.30 0.88 -2.56; O -1.60 2.32 -1.09; Zn -0.12 3.04 -0.13; O 1.46 -2.23 -1.53; Zn -2.45 -1.87 -0.57; O 0.65 -2.40 2.09; Zn -1.76 1.66 2.45", "imaginary_wavenumber_cm⁻¹": 80}, "end": {"it_is": "an N₂ molecule", "bonds": ["N–N at 1.097 Å"], "its_anions": [{"atom": "N", "its_metals_(and_how_many_O_each_has)": "none", "Bader_charge_e": -0.06}, {"atom": "N", "its_metals_(and_how_many_O_each_has)": "none", "Bader_charge_e": -0.07}]}, "end_over_the_start_eV": {"r²SCAN": 1.5, "HSE06": 1.57, "DD-PBE0": 1.56, "HISS": 1.61, "HSE06, relaxed": 1.56}, "barrier_eV": {"r²SCAN": 1.68, "HSE06": 1.72, "DD-PBE0": 1.72, "HISS": 1.76, "HSE06, relaxed": 1.7}, "barrier's_range_across_methods": {"eV": 0.09, "percent_of_their_mean": 5}, "zero-point_change_eV": 0.0, "rates": {"100 °C": {"prefactor_THz": 2.9, "log10_of_the_rate_per_second": {"r²SCAN": -10.2, "HSE06": -10.7, "DD-PBE0": -10.7, "HISS": -11.4, "HSE06, relaxed": -10.5}, "range_in_decades": 1.2}, "250 °C": {"prefactor_THz": 3.1, "log10_of_the_rate_per_second": {"r²SCAN": -3.7, "HSE06": -4.1, "DD-PBE0": -4.1, "HISS": -4.5, "HSE06, relaxed": -3.9}, "range_in_decades": 0.8}, "400 °C": {"prefactor_THz": 3.2, "log10_of_the_rate_per_second": {"r²SCAN": -0.1, "HSE06": -0.4, "DD-PBE0": -0.4, "HISS": -0.7, "HSE06, relaxed": -0.2}, "range_in_decades": 0.6}}}]}], "note_on_the_runs": "A run of rough relaxations has up to four, with the time of all and the steps of the longest.", "run_times": ["rough r²SCAN relaxations of a search, in our DFT code, 3 runs (158 atoms): 532 to 789 s each on 4 vCPUs (AMD EPYC 9755).", "rough r²SCAN bands, with their saddles and descents, in our DFT code, 6 runs (158 atoms): 1,430 to 4,939 s each on 4 vCPUs (AMD EPYC, Intel Xeon).", "r²SCAN saddle search and single point, in our DFT code (158 atoms): 312 s on 8 vCPUs (AMD EPYC 9755).", "single points in HSE06, DD-PBE0, HISS, with the search for lower states, in our DFT code, 2 runs (158 atoms): 36 to 44 s each on one H100.", "HSE06 saddle search and single point, in our DFT code (158 atoms): 40 s on one H100.", "r²SCAN relaxation and single point, in our DFT code (158 atoms): 202 s on 8 vCPUs (AMD EPYC 9755).", "HSE06 relaxation and single point, in our DFT code (158 atoms): 23 s on one H100.", "the whole cell's rough r²SCAN force constants, by finite differences, in our DFT code, 2 runs (158 atoms): 171 to 190 s each on one H100."]}